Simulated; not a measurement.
{"title": "Electromigration barriers: the Al interstitial in PtAl2", "crystal": {"formula": "PtAl2", "structure": "fluorite", "space group": "Fm-3m (225)", "r²SCAN conventional cell's edges in Å, and its angles": [5.906, 5.906, 5.906, 90.0, 90.0, 90.0]}, "method": "Plane-wave PAW DFT in our DFT code, in a periodic cell of 96 sites, at the perfect crystal's lattice at 0 K, with no spin–orbit coupling or zero-point energy. The learned potential PET-MAD proposed the starting structures, and gives none of the values. Structures and vibrations are r²SCAN's, without spin, with 0.25 eV of Gaussian smearing and k-points about 0.19 Å⁻¹ apart. Energies are single points on an interpolated mesh that is three times as fine, extrapolated from 0.15 eV of smearing to none, each with a search for lower electronic and magnetic states at 0.38 Å⁻¹. PBEsol and RPBE take those structures, scaled to their own volumes of the crystal. The smooth cutoff's middle is 570 eV in r²SCAN and 360 eV in the others. Each energy is corrected to zero pressure, by r²SCAN's stress and bulk modulus.", "lab_check": "This method missed its lab check. The main method differed from the measured values of 12 energies of vacancies' formation and migration by 12% on average; 5 elements' activation energies of self-diffusion by 3% on average; 5 elements' diffusion coefficients at high temperatures by a factor of 6.9 on average (all too low); 7 tracers' activation energies in compounds by 27% on average (5 too high); and 4 tracers' diffusion coefficients in compounds by a factor of 110 on average (all too low). Those are in Al, Co, Cu, Mo, MoSi2, Ni2Si, Ni3Al, NiAl, TiAl and W, and we found no firm value for Ru, Rh or Ir. Only the compounds' tracers were outside our limits. Compounds were taken as exactly stoichiometric, though a slight excess of one element can move their energies by more than these misses.", "our_tests": "In r²SCAN, in five or six crystals of high symmetry, cells of over twice the size moved 24 single defects' formation energies by 2% on average (0.13 eV at most), and 10 vacancies' barriers by 2% (0.08 eV). One of those cells' 9 searches for an interstitial missed its lowest form, by 0.2 eV. Denser k-points moved such energies by under 1% on average, and prefactors by up to threefold. A second search, on another potential, repeated 20 of 20 defects' barriers, and VASP's single points differed on 13 by under 1% on average (0.04 eV at most). A search can still miss a lower form or route. ", "about": "As this defect travels it carries 1 Al atom with it. A migration barrier is the highest saddle of the lowest route found on which the defect advances without end, over the lowest form that has the same atoms, which needn't lie on that route. How much it carries depends on its number too, so the activation energy adds its formation energy, with atoms taken from or given to the bulk. That is an effective energy at 300 °C, with the chemical potentials that the bulk's single defects set at the exact composition. Rates are from classical harmonic transition-state theory, with the forms in equilibrium with each other, and are poor for barriers under about 0.15 eV. All methods use r²SCAN's vibrations of all the free atoms, in which any mode under 1.0 THz counts as that, but for a saddle's unstable one. Diffusion is that of a walk on the listed hops. A hop with no prefactor of its own takes that of r²SCAN's limiting one, and a form with no vibrations of its own takes the entropy of r²SCAN's lowest. The walk's count of parallel paths can be threefold off. The temperatures stand for a working chip, an accelerated test and the hottest step in making its wiring, at zero pressure. The current's force isn't calculated here. Lengths are in Å, volumes in Å³, charges in e and moments in μB. Bader charges are rough, and are left out where the program found their basins unstable.", "search": {"about": "The potential tried the extra atom's hops, alone and in exchange with a neighbour. The defect could have at most two further misplaced atoms or empty sites, within about 5 Å. It sought no saddle over 7 eV. r²SCAN screened the likely hops by single points, and refined the lowest routes by climbing-image elastic bands.", "on the potential": {"forms": 2, "elastic bands": 7}, "in r²SCAN": {"single points": 2, "relaxations": 1, "elastic bands": 1}}, "effective formation energy of its lowest form, eV": {"r²SCAN": 0.5, "PBEsol": 0.36, "RPBE": 0.57, "spread": "0.21 eV, or 44% of their mean size"}, "supercell": [[-11.8111, 0.0, 0.0], [0.0, 0.0, -11.8111], [0.0, -11.8111, 0.0]], "perfect crystal, in r²SCAN": {"Al": {"mean Bader charge": 2.01, "mean Bader volume": 6.7}, "Pt": {"mean Bader charge": -4.03, "mean Bader volume": 38.2}}, "forms, with energies over each method's lowest": [{"form": 1, "energy, eV": {"r²SCAN": 0.0, "PBEsol": 0.0, "RPBE": 0.0}, "in r²SCAN": {"parts": [{"part": "Al interstitial", "neighbours": {"Al": "8 at 2.71", "Pt": "6 at 2.87"}, "Bader charge": 1.71, "Bader volume": 7.0}], "structure": {"elements, in order": "Al65Pt32", "positions": [[-10.423, -7.2939, -7.2936], [-7.3936, -4.4255, -4.4254], [-4.4321, -7.3904, -7.3899], [-1.493, -4.4126, -4.4125], [-1.4801, -4.4252, -7.3937], [-10.3232, -1.4804, -4.4256], [-10.3263, -1.4733, -7.3901], [-7.3902, -10.3265, -4.4313], [-1.4803, -7.3935, -4.4254], [-10.3228, -4.4251, -1.4804], [-10.3228, -4.4252, -4.4253], [-7.3934, -1.4804, -1.4801], [-10.3267, -7.3897, -1.4738], [-7.3897, -4.4321, -10.3264], [-7.39, -4.4323, -7.3903], [-4.4121, -1.4933, -4.4121], [-4.4251, -1.4803, -7.3932], [-1.4801, -10.3229, -4.4252], [-1.4738, -10.3265, -7.3901], [-10.3265, -7.39, -4.432], [-7.3898, -7.3903, -4.4316], [-4.4124, -4.4126, -1.493], [-4.4124, -4.4127, -4.4125], [-1.493, -1.4931, -1.493], [-1.4928, -1.4929, -4.4125], [-10.3268, -10.3269, -1.4742], [-10.3267, -10.3268, -4.4318], [-7.3898, -7.3901, -1.4739], [-4.4252, -7.3935, -1.48], [-1.4801, -4.4251, -10.3226], [-1.4931, -4.4124, -1.493], [-10.3264, -1.4733, -10.3266], [-10.3231, -1.4805, -1.4802], [-7.2934, -10.4232, -10.4243], [-1.4737, -7.3898, -10.3268], [-10.3262, -4.4325, -7.3902], [-10.3262, -4.4323, -10.3267], [-7.3905, -1.4735, -7.3903], [-7.2931, -10.4238, -7.2923], [-4.4254, -7.3935, -4.4254], [-7.3935, -1.4805, -4.4254], [-4.4251, -10.3232, -1.48], [-4.4252, -10.3232, -4.4251], [-1.4804, -7.3935, -1.4801], [-7.3934, -4.4253, -1.4802], [-4.4253, -1.4803, -10.323], [-4.4123, -1.4931, -1.4929], [-1.4738, -10.3267, -10.3266], [-1.4804, -10.3229, -1.4802], [-10.423, -7.2943, -10.4236], [-7.2936, -7.2941, -10.4241], [-4.4251, -4.4254, -7.3935], [-4.4252, -4.4253, -10.3228], [-1.48, -1.4804, -7.3935], [-1.48, -1.4804, -10.3229], [-10.424, -10.4223, -7.2933], [-10.424, -10.4225, -10.4239], [-7.2938, -7.2937, -7.2928], [-7.3901, -10.3269, -1.4742], [-4.4322, -7.3904, -10.3262], [-7.3901, -1.4734, -10.3261], [-4.4318, -10.3265, -7.3901], [-4.4319, -10.3267, -10.3259], [-1.4737, -7.3897, -7.3898], [2.9539, 2.9509, 2.9527], [0.0862, -8.8577, -8.8584], [-5.9931, -8.8588, -8.8577], [-2.9527, -5.9203, -8.8583], [0.0151, -2.9528, -8.8581], [-2.9527, -8.8584, -5.9199], [-0.0341, -5.871, -5.8712], [0.0144, -8.8579, -2.9526], [-8.8581, -5.9933, -8.8589], [-5.9198, -2.9526, -8.8579], [-2.9525, 0.014, -8.8582], [-8.8585, -8.8589, -5.9917], [-5.8712, -5.8711, -5.8713], [-2.9526, -2.953, -5.9143], [-0.0344, -0.0341, -5.8713], [-5.9195, -8.8582, -2.9525], [-2.9526, -5.9147, -2.9528], [0.0088, -2.9528, -2.9528], [-2.9528, -8.8585, 0.0148], [-0.0343, -5.8708, -0.0344], [-8.8588, 0.0877, -8.8583], [-8.8583, -2.953, -5.9202], [-5.8709, -0.0346, -5.8707], [-8.8582, -5.9202, -2.9529], [-5.9143, -2.9529, -2.9527], [-2.9526, 0.0089, -2.9527], [-8.8587, -8.8588, 0.0854], [-5.8709, -5.8711, -0.0343], [-2.9526, -2.9529, 0.009], [-0.0345, -0.0344, -0.0345], [-8.8584, 0.0138, -2.953], [-8.8581, -2.9529, 0.0147], [-5.871, -0.0344, -0.0344]]}}}], "hops, with energies likewise": [{"hop": 1, "from form": 1, "to form": 1, "moves": ["Al goes 2.51 Å along about ⟨1-11⟩, from off the sites to Al's site", "Al goes 2.51 Å along about ⟨-111⟩, from Al's site to off the sites"], "saddle, eV": {"r²SCAN": 1.42, "PBEsol": 1.29, "RPBE": 1.17}, "r²SCAN Vineyard prefactor from form 1, THz": 15.0}], "directions": {"in any direction": {"the hops in one period of r²SCAN's route, each in some orientation and sense": [1], "limiting hop": {"r²SCAN": 1, "PBEsol": 1, "RPBE": 1}, "migration barrier, eV": {"r²SCAN": 1.42, "PBEsol": 1.29, "RPBE": 1.17, "spread": "0.24 eV, or 19% of their mean size"}, "activation energy, with its formation, eV": {"r²SCAN": 1.92, "PBEsol": 1.65, "RPBE": 1.74, "spread": "0.27 eV, or 15% of their mean size"}, "r²SCAN migration volume": 2.6, "rates": {"r²SCAN unstable mode, i THz": 2.3, "r²SCAN Vineyard prefactor from form 1, in the fixed cell, THz": 15.0, "prefactor with thermal expansion, as used, THz": 33.0, "log10 of the passages over one such saddle each way, per second, over the number of defects in the lowest form": {"100 °C": {"r²SCAN": -5.6, "PBEsol": -3.9, "RPBE": -2.3, "spread": 3.3}, "300 °C": {"r²SCAN": 1.1, "PBEsol": 2.2, "RPBE": 3.2, "spread": 2.1}, "400 °C": {"r²SCAN": 2.9, "PBEsol": 3.9, "RPBE": 4.7, "spread": 1.8}}}, "log10 of the defect's own diffusion coefficient at 300 °C, in cm²/s": {"r²SCAN": -13.4, "PBEsol": -12.3, "RPBE": -11.3}, "limiting saddle, in r²SCAN": {"moving atoms": [{"element": "Al", "off the straight line": 0.03, "neighbours": {"Pt": "1 at 2.55, 2 at 2.56", "Al": "2 at 2.59, 1 at 2.66, 3 at 2.93, 1 at 3.02"}, "Bader charge": 1.83, "Bader volume": 7.2}, {"element": "Al", "off the straight line": 0.03, "neighbours": {"Pt": "1 at 2.55, 2 at 2.56", "Al": "2 at 2.59, 1 at 2.66, 3 at 2.93, 1 at 3.02"}, "Bader charge": 1.83, "Bader volume": 7.2}], "structure": {"elements, in order": "Al65Pt32", "positions": [[-10.3346, -7.3821, -7.0965], [-7.3874, -4.4347, -4.4379], [-4.4291, -7.382, -7.3949], [-1.4968, -4.4088, -4.4239], [-1.4931, -4.4125, -7.3732], [-10.3346, -1.4765, -4.4376], [-10.3347, -1.4765, -7.3949], [-7.3614, -10.3553, -4.4239], [-1.4768, -7.3966, -4.4203], [-10.3305, -4.4409, -1.4687], [-10.32, -4.4288, -4.4203], [-7.3615, -1.4543, -1.52], [-10.3347, -7.382, -1.4226], [-7.3834, -4.4308, -10.3481], [-7.393, -4.4404, -7.4081], [-4.4291, -1.4765, -4.4438], [-4.4291, -1.4765, -7.4146], [-1.4709, -10.3293, -4.4379], [-1.4652, -10.3237, -7.4081], [-10.3347, -7.382, -4.358], [-7.3815, -7.3674, -4.4203], [-4.4069, -4.4088, -1.52], [-4.4214, -4.4397, -4.4406], [-1.4968, -1.4986, -1.52], [-1.4659, -1.4842, -4.4406], [-10.3389, -10.3231, -1.4687], [-10.3493, -10.3352, -4.4203], [-7.3935, -7.3778, -1.4687], [-4.4291, -7.382, -1.4998], [-1.5266, -4.3789, -10.3348], [-1.4583, -4.4473, -1.4766], [-10.3346, -1.4765, -10.3542], [-10.3347, -1.4765, -1.4998], [-7.3316, -10.3851, -10.3347], [-1.6113, -7.4815, -10.4184], [-10.3236, -4.3976, -7.3502], [-10.2351, -4.2943, -10.4184], [-7.381, -1.4721, -7.4002], [-7.3652, -10.3515, -7.3732], [-4.4291, -7.382, -4.4376], [-7.3923, -1.4687, -4.4406], [-4.4513, -10.3552, -1.52], [-4.4369, -10.3243, -4.4406], [-1.4647, -7.3862, -1.4687], [-7.3687, -4.4161, -1.4988], [-4.4291, -1.4764, -10.3435], [-4.4292, -1.4764, -1.4998], [-1.4748, -10.3332, -10.3481], [-1.4895, -10.3479, -1.4988], [-11.4039, -6.3128, -9.2835], [-7.247, -7.2825, -10.4184], [-4.4247, -4.4284, -7.4003], [-4.4256, -4.4248, -10.3397], [-1.4772, -1.4808, -7.4002], [-1.4807, -1.48, -10.3396], [-10.3457, -10.3663, -7.3503], [-10.4342, -10.4697, -10.4184], [-7.3504, -7.371, -7.3503], [-7.4, -10.3167, -1.4766], [-4.4291, -7.382, -10.3542], [-7.3775, -1.4729, -10.3396], [-4.4335, -10.3357, -7.4003], [-4.4327, -10.3392, -10.3396], [-1.5079, -7.3931, -7.3503], [2.5454, 3.3601, 2.5274], [0.0424, -8.816, -8.8655], [-5.9211, -8.8506, -8.8664], [-2.9372, -5.9134, -8.8664], [0.0078, -2.9684, -8.8664], [-2.9579, -8.8678, -5.9157], [-0.0317, -5.8739, -5.8748], [-0.0009, -8.8594, -2.9364], [-8.9007, -5.9479, -8.8655], [-5.9118, -2.9591, -8.8702], [-2.9465, 0.0062, -8.8702], [-8.8266, -8.8901, -5.8748], [-5.9004, -5.8963, -5.9157], [-2.9664, -2.9392, -5.9146], [-0.0093, -0.0052, -5.9157], [-5.921, -8.8515, -2.9579], [-2.9373, -5.9125, -2.9579], [0.0069, -2.9683, -2.9579], [-2.9979, -8.9038, -0.0489], [-0.022, -5.8835, 0.0535], [-8.866, 0.0155, -8.8664], [-8.8489, -2.9477, -5.9157], [-5.8919, -0.0137, -5.9146], [-8.8573, -5.9047, -2.9364], [-5.9006, -2.9479, -2.9876], [-2.9577, -0.005, -2.9876], [-8.8363, -8.8804, 0.0535], [-5.8604, -5.8603, -0.0489], [-2.9554, -2.9502, -0.0215], [-0.0453, -0.0452, -0.0489], [-8.8652, 0.0154, -2.9579], [-8.8129, -2.9077, -0.0489], [-5.9029, -0.0027, -0.0214]]}}}}, "for reference, copper's vacancy, calculated alike": {"migration barrier, eV": {"r²SCAN": 0.81, "PBEsol": 0.82, "RPBE": 0.69}, "activation energy, with its formation, eV": {"r²SCAN": 1.96, "PBEsol": 2.07, "RPBE": 1.68}}, "run_times": ["r²SCAN relaxation of the crystal, and its stresses in each functional, in our DFT code (3 atoms): 39 s on 16 vCPUs (AMD EPYC).", "r²SCAN relaxation in our DFT code, 2 runs (96 to 97 atoms): 11 to 14 s each on one H200.", "r²SCAN single point, with a search for lower electronic states, in our DFT code, 3 runs (96 to 97 atoms): 14 s each on one H200.", "PBEsol single point, with a search for lower electronic states, in our DFT code, 3 runs (96 to 97 atoms): 10 to 11 s each on one H200.", "RPBE single point, with a search for lower electronic states, in our DFT code, 3 runs (96 to 97 atoms): 10 to 12 s each on one H200.", "r²SCAN vibrations in our DFT code, 4 runs (96 to 97 atoms): 13 to 318 s each on one H200.", "search for forms and paths on a learned potential (97 atoms): 150 s on 16 vCPUs (AMD EPYC).", "r²SCAN single points on proposed structures in our DFT code (97 atoms): 14 s on one H200.", "r²SCAN climbing-image elastic band in our DFT code (97 atoms): 31 s on one H200."]}